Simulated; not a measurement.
{"material": "Pm-3m FeNi₃(100) on Pm-3m CsPbF₃(100)", "family": "metals on semiconductors and insulators", "design": {"substrate": "CsPbF3", "film": "FeNi3", "fit": 1}, "method": "One abrupt interface between two stoichiometric slabs in vacuum, at 0 K, with the film strained to the substrate. Indices are on the axes of each space group's standard setting. Each crystal was relaxed beforehand in r²SCAN+rVV10 in VASP. The learned potential PET-MAD ranked its faces and endings, and with D3 chose the arrangement, and but for magnetic metals and some other magnets set the film's thinning and inner displacements and each slab's far face, which DFT holds as they are. r²SCAN+rVV10 in our DFT code (PAW, 480 eV, dipole correction) relaxed up to 6 Å on each side of the interface, and the same atoms of each slab alone, for up to three pairs of endings. The values are those of the pair with the highest work of separation less the cost of its two cuts, which is the potential's less what the bare slabs gain in DFT. Band edges are those of the unstrained bulk crystals in HSE06, plus any spin–orbit shift, lined up by the atoms' potentials in each slab's middle, and followed to the interface along any field there. The spin–orbit shifts of CsPbF₃ are HSE06's own, on that build. They're how far the whole zone's edges move, against the mean potential, when the coupling is turned on.", "check_against_measurements": {"summary": "The barriers were compared with published measurements on 249 pairs, whatever face was measured and with a pair's two barriers related by its measured gap, and were 0.45 eV off for electrons and 0.53 for holes (root mean square), with the largest misses on wide gaps. Their differences between two substrates under one metal beat predicting none, though for electrons only narrowly without the gaps of over 5 eV, but those between two metals on one substrate didn't: they were 0.44 eV off against 0.38, though 70% of those measured at 0.2 eV or more had the right sign. The works were compared with those of 62 pairs, mostly from liquid drops on ceramics or glass and then raised by 28% (the median by which the solid metals' calculated surface energies exceed their liquids' measured surface tensions), and were 0.76 J/m² too high on average, most of all on nitrides, SiC and diamond, and their differences were worse than predicting none (1.04 against 0.54 J/m²). The dipole is unchecked. Where two metals' barriers were calculated to differ by 0.65 eV or more, the measured difference was typically a third of that, so a ranking of metals is the calculation's, and may not hold in real contacts. The 25 electron barriers that were calculated at 0.6 eV or less, with 1.5 eV or more for holes, were 0.5 eV too low on average. About a fifth of the library was added after this comparison: most of its magnets, ordered alloys and semimetals, every crystal of over 24 atoms, and those with Pr, Nd or a noble gas. Eleven electron barriers with those metals, seven of them Cr's, were then 0.77 eV off, or 0.43 without Cr on BN, which was 2.2 eV too low. Three more were stopped unfinished.", "properties": {"electron barrier": {"bar": "missed, with an error in a change of substrate of 0.63 eV, against a bar of 0.40 and 1.31 for predicting no change", "least_change_taken_as_resolved": "0.65 eV"}, "hole barrier": {"bar": "missed, with an error in a change of substrate of 0.80 eV, against a bar of 0.40 and 1.71 for predicting no change", "least_change_taken_as_resolved": "0.8 eV"}}, "failed": {"a barrier's change between two metals on one substrate": "an error of 0.44 eV, against a bar of 0.40 and 0.38 for predicting no change", "work of separation": "an error in a change of 1.04 J/m², against a bar of 0.45 and 0.54 for predicting no change"}}, "known_limit": "Against measurements of liquid metals on crystals with a gap, this method's works of separation did worse than predicting no change. They are those of ideal, clean faces, and can be many times the measured ones, above all on diamond, SiC and nitrides.", "warnings": ["Nothing tests how far the two crystals would react in time, or whether this interface could be grown. Other faces, endings or oxygen contents can give very different values."], "caution": "Some of these results are doubtful; see the notes after them.", "substrate": {"formula": "CsPbF3", "space_group": "Pm-3m", "lattice_lengths_A": [4.801, 4.801, 4.801], "face": "(100)", "cells_in_the_ending": 1, "outer_planes_before_relaxing": "PbF₂, CsF at 2.4 Å", "on_the_relaxed_bare_face": "each element's outermost atom lies at a depth of 0.0 Å for Pb, 0.4 Å for F and 2.3 Å for Cs", "hse06_gap_eV": 2.59, "r2scan_rvv10_gap_without_spin_orbit_coupling_eV": 3.04, "spin_orbit_coupling_included": true, "bare_ionisation_energy_eV": 4.75, "bare_electron_affinity_eV": 2.16}, "film": {"formula": "FeNi3", "space_group": "Pm-3m", "lattice_lengths_A": [3.505, 3.505, 3.505], "face": "(100)", "cells_in_the_ending": 1, "outer_planes_before_relaxing": "FeNi, Ni₂ at 1.8 Å", "on_the_relaxed_bare_face": "each element's outermost atom lies at a depth of 0.0 Å for Fe and 0.2 Å for Ni", "note": "The lattice lengths are the unstrained crystal's, and the bare levels the strained film's.", "bare_work_function_eV": 4.94}, "fit": "2 cells of FeNi₃(100) on 1 of CsPbF₃(100), with [01-1] along [010], in 23.1 Å² and 52 atoms; the film is strained by −3.1% and −3.1% in the plane and +3.4% along its normal", "values": {"electron_barrier_eV": 1.34, "hole_barrier_eV": 1.26, "work_of_separation_J_per_m2": 0.88, "shortest_distance_across_A": 2.01, "interface_dipole_eV": 1.45}, "standard_errors": {}, "definitions": {"electron_barrier_eV": "The substrate's conduction edge less the Fermi level.", "hole_barrier_eV": "The Fermi level less the substrate's valence edge.", "work_of_separation_J_per_m2": "The energy to part the interface into two relaxed slabs, with the film still strained.", "shortest_distance_across_A": "The shortest distance between an atom of the substrate and one of the film.", "interface_dipole_eV": "How far joining raises the film's levels against the substrate's, from where a common vacuum level puts them."}, "search": ["the learned potential PET-MAD, with D3's dispersion, relaxed 32 placings of 4 pairs of endings, and has a work of separation of 1.12 J/m² for this one", "CsPbF₃ ends, before relaxing and in one cell of its face, in PbF₂, CsF at 2.4 Å", "FeNi₃ ends, before relaxing and in one cell of its face, in FeNi, Ni₂ at 1.8 Å", "the potential has no spin, and was given Cr in place of Fe", "in the search, ferromagnetic FeNi₃ kept its bulk's structure throughout"], "other_endings": ["in the same DFT with CsPbF₃ ending in CsF, PbF₂ at 2.4 Å, which ranks 0.19 J/m² behind: electron barrier 0.31 eV, hole barrier 2.28 eV, dipole +3.22 eV and work of separation 0.69 J/m², with a bare ionisation energy of 4.00 eV for CsPbF₃ and Fe–F nearest across (its joined cell's furthest atom, of Cs, moved 0.68 Å)", "in the same DFT with FeNi₃ ending in Ni₂, FeNi at 1.8 Å, which ranks 0.27 J/m² behind: electron barrier 1.59 eV, hole barrier 1.00 eV, dipole +1.17 eV and work of separation 0.66 J/m², with a bare work function of 4.92 eV for FeNi₃ and Ni–Pb nearest across (its joined cell's furthest atom, of F, moved 0.47 Å; less sure, for a field in a slab)"], "bonding": "shortest distance across 2.01 Å (Fe–F, the film's atom first); contacts within 1.17 times their covalent radii and 0.7 Å of both atoms' shortest: Fe–F 8.7 per nm² at 2.01–2.07 Å, Ni–Pb 4.3 per nm² at 2.65 Å", "structure": {"cell_A": [[4.801, 0.0, 0.0], [0.0, 4.801, 0.0], [0.0, 0.0, 46.08]], "symbols": "Cs F Pb F F Cs F Pb F F Cs F Pb F F Cs F Pb F F Ni Ni Fe Ni Ni Ni Fe Ni Ni Ni Fe Ni Ni Ni Fe Ni Ni Ni Fe Ni Ni Ni Fe Ni Ni Ni Fe Ni Ni Ni Fe Ni", "substrate_atoms": 20, "positions_from_the_learned_potential_A": [[0.02, 0.0, 7.18], [2.38, 2.4, 7.02], [2.43, 2.42, 9.32], [0.06, 2.37, 9.21], [2.35, 0.02, 9.21], [0.0, 0.0, 11.86], [2.4, 2.4, 11.86], [2.4, 2.4, 14.26], [0.0, 2.4, 14.26], [2.4, 0.0, 14.26], [0.0, 0.0, 16.66], [2.4, 2.4, 16.66], [2.4, 2.4, 19.06], [0.0, 2.4, 19.06], [2.4, 0.0, 19.06], [0.18, 4.79, 21.25], [1.94, 2.38, 21.43], [3.39, 2.38, 23.88], [1.01, 2.39, 24.38], [3.35, 4.78, 24.32], [2.16, 1.19, 39.06], [4.56, 1.19, 39.06], [0.96, 2.39, 37.25], [0.96, 4.79, 37.25], [2.16, 1.19, 35.43], [4.56, 1.19, 35.43], [0.96, 2.39, 33.62], [0.96, 4.79, 33.62], [2.16, 1.19, 31.81], [4.56, 1.19, 31.81], [0.96, 2.39, 30.0], [0.96, 4.79, 30.0], [2.16, 1.19, 28.18], [4.56, 1.19, 28.18], [0.96, 2.39, 26.37], [0.96, 4.79, 26.37], [4.56, 3.59, 39.06], [2.16, 3.59, 39.06], [3.36, 4.79, 37.25], [3.36, 2.39, 37.25], [4.56, 3.59, 35.43], [2.16, 3.59, 35.43], [3.36, 4.79, 33.62], [3.36, 2.39, 33.62], [4.56, 3.59, 31.81], [2.16, 3.59, 31.81], [3.36, 4.79, 30.0], [3.36, 2.39, 30.0], [4.56, 3.59, 28.18], [2.16, 3.59, 28.18], [3.36, 4.79, 26.37], [3.36, 2.39, 26.37]], "relaxed_positions_A": [[0.02, 0.0, 7.18], [2.38, 2.4, 7.02], [2.43, 2.42, 9.32], [0.06, 2.37, 9.21], [2.35, 0.02, 9.21], [0.0, 0.0, 11.86], [2.4, 2.4, 11.86], [2.4, 2.4, 14.26], [0.0, 2.4, 14.26], [2.4, 0.0, 14.26], [0.0, 0.0, 16.66], [2.4, 2.4, 16.66], [2.4, 2.4, 19.06], [0.0, 2.4, 19.06], [2.4, 0.0, 19.06], [0.24, 4.8, 21.32], [2.06, 2.39, 21.44], [3.27, 2.39, 23.86], [0.92, 2.38, 24.18], [3.37, 4.79, 24.12], [2.15, 1.19, 39.08], [4.55, 1.19, 39.08], [0.95, 2.39, 37.27], [0.95, 4.79, 37.27], [2.15, 1.19, 35.46], [4.55, 1.19, 35.46], [0.95, 2.39, 33.65], [0.95, 4.79, 33.65], [2.15, 1.19, 31.83], [4.55, 1.19, 31.83], [0.95, 2.39, 30.0], [0.95, 4.79, 30.04], [2.15, 1.19, 28.22], [4.55, 1.19, 28.21], [0.93, 2.39, 26.2], [0.96, 4.79, 26.58], [4.55, 3.59, 39.08], [2.15, 3.59, 39.08], [3.35, 4.79, 37.27], [3.35, 2.39, 37.27], [4.55, 3.59, 35.46], [2.15, 3.59, 35.46], [3.35, 4.79, 33.65], [3.35, 2.39, 33.65], [4.55, 3.59, 31.83], [2.15, 3.59, 31.83], [3.35, 4.79, 30.0], [3.35, 2.39, 30.03], [4.55, 3.59, 28.21], [2.15, 3.59, 28.22], [3.36, 4.79, 26.19], [3.33, 2.39, 26.5]], "largest_force_eV_per_A": 0.032}, "notes_on_the_results": {"warnings": ["Alone, the slab of CsPbF₃ carries a field, by which its bare levels were moved 0.13 eV.", "The comparison with measurements had no search of the whole zone, and took every spin–orbit shift from r²SCAN, so it doesn't test how the edges of CsPbF₃ are found here."]}, "run_times": ["structure search with the learned potential PET-MAD and D3 (52 atoms): 107 s on 16 vCPUs (AMD EPYC).", "r²SCAN+rVV10 potentials and edges of a bulk crystal in our DFT code (5 atoms): 5 s on 16 vCPUs (AMD EPYC).", "HSE06 band edges of a bulk crystal in our DFT code (5 atoms): 5 s on 16 vCPUs (AMD EPYC).", "r²SCAN+rVV10 relaxation of a slab in our DFT code, 7 runs (20 to 52 atoms): 11 to 857 s each on 16 vCPUs (AMD EPYC, Intel Xeon).", "r²SCAN+rVV10 single point of a slab in our DFT code, 7 runs (20 to 52 atoms): 16 to 467 s each on 16 vCPUs (AMD EPYC, Intel Xeon).", "HSE06 band edges of CsPbF₃, at listed points and over the zone, in our DFT code (5 atoms): 9 s on 16 vCPUs (AMD EPYC).", "HSE06 band edges of CsPbF₃ over the zone, without and with spin–orbit coupling, each started from r²SCAN, in our DFT code (5 atoms): 24 s on 16 vCPUs (Intel Xeon)."]}